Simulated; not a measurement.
{"formula": "La2GeSi", "space_group": "Pmc2_1", "property": "magnetic ground state among collinear orders", "method": {"name": "r²SCAN", "program": "dft", "known_error": "On metals with no moment on V to Ni or in an f shell in our tests, it told rightly whether a magnet has a net moment or is an antiferromagnet in 4 of 7, gave moments to 7 of 18 that have no magnetic order, and made weak magnets' moments several times too large. Its competing phases and elements may have used any of our builds. Put on one zero, their energies agreed within 0.13 meV per atom in nine of ten, but about one magnetic run in fifty ended in another state."}, "notes": ["The moments are spins alone, and a site's is that within a sphere whose radius is about 0.4 of its atom's shortest bond.", "A label such as La1 counts that element's sites, in the structure's order."], "caution": "Some of these results are doubtful; see the notes after them.", "values": {"magnetic_order": "antiferromagnetic", "kind_of_order_is_decided_in_this_method": true, "net_moment_μB_per_formula_unit": 0.0, "site_moments_μB": {"La1": [0.08, -0.08], "La2": [0.07, -0.07]}, "list_of_orders": [{"order": "the ground state's order", "energy_meV_per_magnetic_atom": -6.1}, {"order": "parallel spins", "energy_meV_per_magnetic_atom": 0}, {"order": "no moments", "energy_meV_per_magnetic_atom": 3.7}]}, "structure": {"cell": {"a": 4.083, "b": 6.105, "c": 8.484}, "sites": [["La", "2a", 0, 0.1335, 0], ["La", "2b", 0.5, 0.3632, 0.3604], ["Ge", "2a", 0, 0.371, 0.6469], ["Si", "2b", 0.5, 0.1277, 0.7148]], "relaxed_in": "r²SCAN", "starting_structure": "a guess, made by putting other elements into another crystal's structure, and relaxing or resizing it with learned potentials"}, "ground_state": {"method": "r²SCAN", "program": "dft", "energy_above_hull_meV_per_atom": 29}, "notes_on_the_results": {"notes": ["By their coarse meshes of k-points, the list's energies can be several meV off.", "Learned potentials relaxed some other structures of this formula and put them higher, and DFT didn't calculate them, so one may still be lower.", "Spins are parallel out to 3.87 Å, and opposed in all of the La1–La2 pairs at 3.94 Å and in none of the La1–La1 pairs at 4.08 Å. The spins form alternating (010) layers, 1.4 to 1.7 Å apart. Only some starts reach its moments, and DFT often gives such a metal moments that the real one lacks, so this one's may not be real.", "This is the lowest state found from seven collinear starts. The list's distances and energies, per La, are from rougher runs with fewer k-points, on the structure relaxed from parallel spins. With the full k-points, and relaxed only where that promised a gain, this state lies 4.9 meV per La below parallel spins. Relaxing this order promised next to no gain, so its structure is the one to which the parallel start relaxed."]}}